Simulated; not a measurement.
{"formula": "Y5TiAs6", "space_group": "C2/m", "property": "Bader charges", "method": {"name": "r²SCAN, with Bader's analysis of the density", "program": "our DFT code", "known_error": "In our tests on over 100 crystals, our DFT code's and VASP's mean charges of an element differed by 0.01 e in the median, and by about 0.3 e at most, in perchlorates, where our DFT code's match a calculation with all the electrons."}, "notes": ["A Bader charge is not an oxidation state: in a salt it's usually smaller, and in an alloy it also counts how the atoms share the space.", "Our own script averages the atoms' charges, and gives any maximum of the density on a bond between two like atoms of a non-metal or metalloid to those atoms.", "Electrons between the atoms, as in an electride, count as an atom's unless the density has a maximum there."], "structure": {"cell": {"a": 6.999, "b": 12.112, "c": 6.998, "beta": 109.58}, "sites": [["Y", "2a", 0, 0, 0], ["Y", "4g", 0, 0.3296, 0], ["Y", "4h", 0, 0.1655, 0.5], ["Ti", "2d", 0, 0.5, 0.5], ["As", "4i", 0.2638, 0, 0.7421], ["As", "8j", 0.2382, 0.3411, 0.739]], "relaxed_in": "r²SCAN", "starting_structure": "a guess, made by putting other elements into a known structure and scaling its cell"}, "values": {"mean_charges_e": {"Y": 1.79, "Ti": 1.58, "As": -1.76}, "mean_basin_volumes_Å3": {"Y": 15.4, "Ti": 11.6, "As": 31.8}}, "ground_state": {"method": "r²SCAN", "program": "our DFT code", "energy_above_hull_meV_per_atom": 65, "magnetic_order": "none"}, "run_times": {"this_property": ["Our DFT code, r²SCAN single point with Bader charges (12 atoms, 288 k-points): 21 s on 16 vCPUs (AMD EPYC)."]}}